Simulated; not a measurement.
{"property": "segregation of a dopant, solute or vacancy to a planar fault", "host": "GaAs", "host_structure": "zinc-blende", "fault": "extrinsic stacking fault on (1 1 1)", "guest": "Si on a site of As, at a charge of −1", "series": ["Guests on sites of As at the extrinsic stacking fault on (1 1 1) in zinc-blende GaAs"], "definition": "A segregation energy is that of the cell with the guest at a site, less that with it at the reference, 11.1 Å from the fault's middle. A negative one means that the fault binds the guest. The cell has a uniform background of opposite charge, and no free carriers. The record is for this charge alone, which needn't be the stable one. The fault is polar: in r²SCAN an electron's potential energy steps by +0.003 eV across it, as the height rises towards the cation face. So a negative guest lies 0.003 eV higher anywhere above the fault, until free carriers screen the step. Its energies are shifted to count from the crystal on the other side, with the repeated cell's own field taken out. Every method takes r²SCAN's step, so they agree more than they otherwise would. ", "method": "r²SCAN in VASP 6.6.1, with plane waves and PAW, in a fixed periodic cell of 168 sites, in which the faults lie 23 Å apart and the guest 13.9 Å from its images. The learned potential PET-MAD, which knows no charge, relaxed 24 starts, with the guest or its neighbours pushed off each site. r²SCAN relaxed every atom, from each ideal site, shaken and without symmetry. It took the PAW files As, Ga and Si, and our own optimiser moved the atoms. Any Bader charges are critic2's, on VASP's grid, and any moments are within the PAW spheres. The plane waves had a cutoff of 350 eV, with Gaussian smearing of 0.01 eV, and energies are taken to zero width. The k-mesh was 2×2×1, shifted off Γ. Each final structure was run with and without spin, unless it had closed shells and a gap of over 0.4 eV, and the lower state kept. HSE06 and PBEsol repeated the main sites as single points on r²SCAN's structures, at 350 and 350 eV. The structures were scaled by 1.002 for PBEsol, which brings the pure host to that functional's own volume. HSE06 began from r²SCAN's spin, at the one k-point (¼, ¼, ¼) and with a coarser grid for the orbitals, and its energies add r²SCAN's change from those to its own mesh and grid. There is no spin–orbit coupling, and no vibration or temperature. Neighbours are listed out to 3.00 Å, or to 1.22 times the nearest one's distance if that is more. The clean fault's and the perfect crystal's values are from smaller cells, with their own meshes and cutoffs. VASP's warning BRMIX is harmless where it comes from starting a charged cell with neutral atoms' densities.", "known_errors": "No segregation energy has been checked against a measurement. Wider or longer cells moved ten guests' energies by 0.003 eV (3%) on average, and at most by 0.019. A search with about three times the starts, and harder shakes, changed one of 32 cases drawn at random by over 0.01 eV: an interstitial H, by 0.08. None of those guests had a lone pair. Any checks and tests that are quoted were made in another program, our DFT code, on like cells. On 33 cases in semiconductors, the two programs' segregation energies differed on average by 0.005 eV (2%) in r²SCAN and 0.004 (2%) in HSE06, and at most by 0.04 of 1.5 eV.", "segregation_energy_on_the_site_nearest_the_fault's_middle_eV": {"r2SCAN": 0.008, "HSE06": 0.008, "PBEsol": 0.009}, "agreement": "Every method is within 0.01 of zero.", "lowest_site_near_the_fault": {"height_ang": -5.34, "segregation_energy_eV": {"r2SCAN": 0.007, "HSE06": 0.005, "PBEsol": 0.008}}, "sites": [{"height_ang": 1.23, "segregation_energy_eV": {"r2SCAN": 0.008, "HSE06": 0.008, "PBEsol": 0.009}, "r2SCAN": {"without_the_guest": {"stacking": "cubic", "neighbours_ang": "4 Ga at 2.457"}, "neighbours_ang": "4 Ga at 2.377", "move_off_the_site_ang": 0.0, "bader_charge_e": -0.1, "gap_on_a_mesh_that_misses_the_band_edges_eV": 1.61}}, {"height_ang": -2.05, "segregation_energy_eV": {"r2SCAN": 0.022, "HSE06": 0.02, "PBEsol": 0.023}, "r2SCAN": {"without_the_guest": {"stacking": "hexagonal", "neighbours_ang": "3 Ga at 2.457, 1 Ga at 2.469"}, "neighbours_ang": "3 Ga at 2.376, 1 Ga at 2.391", "move_off_the_site_ang": 0.0, "bader_charge_e": -0.1, "gap_on_a_mesh_that_misses_the_band_edges_eV": 1.6}}, {"height_ang": 4.52, "segregation_energy_eV": {"r2SCAN": 0.023}, "r2SCAN": {"without_the_guest": {"stacking": "hexagonal", "neighbours_ang": "3 Ga at 2.457, 1 Ga at 2.470"}, "neighbours_ang": "3 Ga at 2.377, 1 Ga at 2.390", "move_off_the_site_ang": 0.0, "bader_charge_e": -0.1, "gap_on_a_mesh_that_misses_the_band_edges_eV": 1.63}}, {"height_ang": -5.34, "segregation_energy_eV": {"r2SCAN": 0.007, "HSE06": 0.005, "PBEsol": 0.008}, "r2SCAN": {"without_the_guest": {"stacking": "cubic", "neighbours_ang": "4 Ga at 2.458"}, "neighbours_ang": "4 Ga at 2.377", "move_off_the_site_ang": 0.0, "bader_charge_e": -0.1, "gap_on_a_mesh_that_misses_the_band_edges_eV": 1.63}}, {"height_ang": -8.62, "segregation_energy_eV": {"r2SCAN": -0.001}, "r2SCAN": {"without_the_guest": {"stacking": "cubic", "neighbours_ang": "4 Ga at 2.456"}, "neighbours_ang": "4 Ga at 2.375", "move_off_the_site_ang": 0.0, "bader_charge_e": -0.1, "gap_on_a_mesh_that_misses_the_band_edges_eV": 1.67}}, {"height_ang": 11.07, "role": "the reference", "stands_at_eV": 0.003, "r2SCAN": {"without_the_guest": {"stacking": "cubic", "neighbours_ang": "4 Ga at 2.456"}, "neighbours_ang": "4 Ga at 2.376", "move_off_the_site_ang": 0.0, "bader_charge_e": -0.1, "gap_on_a_mesh_that_misses_the_band_edges_eV": 1.69}}], "clean_fault_r2SCAN": {"energy_mJ_per_m2": 49.5, "expansion_along_the_normal_ang": 0.04, "volume_for_each_site_ang3": 22.85}, "perfect_crystal_r2SCAN": {"space_group": "F-43m (216)", "unstrained_cell_to_which_the_indices_refer": {"a_ang": 5.672, "b_ang": 5.672, "c_ang": 5.672, "alpha": 90.0, "beta": 90.0, "gamma": 90.0}, "bulk_modulus_at_fixed_shape_and_sites_GPa": 74, "unstrained_gap_on_its_own_denser_mesh_eV": 0.98}, "structures_r2SCAN": {"about": "The atoms are those nearest the guest, in Å from it, with z along the fault's normal.", "cell_ang": [[12.032, -6.947, 0.0], [0.0, 13.893, 0.0], [0.0, 0.0, 22.962]], "at_a_height_of_1.23_ang": ["Si 0.000 0.000 0.000", "Ga 0.000 -0.001 -2.375", "Ga -1.943 1.120 0.791", "Ga 0.000 -2.243 0.791", "Ga 1.943 1.120 0.791", "As -1.994 -1.152 -3.280", "As 0.001 2.302 -3.281", "As 2.014 3.465 0.006", "As -1.994 -3.477 0.006", "As -4.008 0.012 0.006", "As -2.014 3.465 0.006", "As 4.009 0.011 0.006", "As 1.994 -3.478 0.007", "As 1.995 -1.152 -3.282", "As -2.010 1.160 3.281", "As -0.001 -2.321 3.282", "As 2.010 1.161 3.281", "Ga 0.000 0.001 4.096"], "at_the_reference": ["Si 0.000 0.000 0.000", "Ga 1.941 -1.120 0.787", "Ga -1.942 -1.120 0.787", "Ga 0.000 2.242 0.787", "Ga 0.000 0.000 -2.377", "As 2.014 -1.162 3.261", "As -2.015 -1.162 3.262", "As -0.001 2.326 3.262", "As 2.013 -3.464 0.007", "As 1.994 1.151 -3.281", "As 4.008 -0.011 0.007", "As -1.994 1.151 -3.281", "As -1.995 3.477 0.007", "As 1.993 3.478 0.007", "As -0.001 -2.302 -3.282", "As -2.016 -3.465 0.007", "As -4.009 -0.011 0.007"]}, "run_times": ["r²SCAN relaxation of the perfect crystal, in VASP (2 atoms): 119 s on 16 vCPUs (AMD EPYC).", "r²SCAN relaxation of a fault, with single points of it and of the perfect crystal, in VASP, 2 runs (14 to 32 atoms): 444 to 1,032 s each on 32 vCPUs (AMD EPYC).", "a search of a guest's sites and forms on the learned potential PET-MAD (168 atoms): 224 s on 16 vCPUs (AMD EPYC).", "r²SCAN runs of the wide cell without a guest, in VASP, 2 runs (168 atoms): 385 to 2,397 s each on 32 vCPUs (AMD EPYC).", "r²SCAN relaxation and single point of a guest at one site, in VASP, 6 runs (168 atoms): 1,208 to 1,508 s each on 32 vCPUs (AMD EPYC).", "HSE06 single points on r²SCAN's structures, in VASP, 4 runs (168 atoms): 1,804 to 2,642 s each on 32 vCPUs (AMD EPYC).", "PBEsol search for the perfect crystal's volume, in VASP (2 atoms): 22 s on 16 vCPUs (Intel Xeon).", "PBEsol single points on r²SCAN's structures, in VASP, 4 runs (168 atoms): 170 to 236 s each on 32 vCPUs (AMD EPYC)."]}